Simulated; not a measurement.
{"formula": "Ca3AlP3", "space_group": "Cmce", "property": "effective masses", "method": {"name": "r²SCAN without spin–orbit coupling or phonons, as the bare bands' conductivity masses, averaged over each edge's carriers at 300 K", "program": "The DFT code and BoltzTraP2 26.3.1", "known_error": "In our tests against HSE06 with spin–orbit coupling, r²SCAN's mean masses were 8% off for the electrons of 12 semiconductors and 13% off for the holes of nine, which were mostly too light."}, "notes": ["A carrier's mass is the harmonic mean over directions.", "The distance to the next band is the least at one k-point, among the states within 0.1 eV of the edge.", "The remaining notes are on the crystal's structure and ground state.", "The gap in r²SCAN is typically 20 to 30% too narrow, by our tests."], "caution": "The crystal's structure or ground state is in some doubt; see the notes after the results.", "values": {"electron_mass_mₑ": 0.63, "electron_masses_by_direction_mₑ": {"along b": 0.55, "along c": 0.57, "along a": 0.86}, "electron_density_of_states_mass_mₑ": 0.62, "effective_density_of_conduction_states_at_300_K_per_cm3": 1.2e+19, "conduction_bottom_at": "Γ", "distance_to_the_next_conduction_band_eV": 0.38, "hole_mass_mₑ": 1.4, "hole_masses_by_direction_mₑ": {"along c": 1.0, "along b": 1.7, "along a": 1.8}, "hole_density_of_states_mass_mₑ": 1.7, "effective_density_of_valence_states_at_300_K_per_cm3": 5.6e+19, "valence_top_at": "Γ", "distance_to_the_next_valence_band_eV": 0.0}, "structure": {"cell": {"a": 17.89, "b": 6.213, "c": 11.785}, "sites": [["Ca", "8f", 0, 0.1696, 0.1515], ["Ca", "16g", 0.1785, 0.1831, 0.8678], ["Al", "8d", 0.4142, 0, 0], ["P", "8f", 0, 0.2159, 0.3953], ["P", "16g", 0.1596, 0.2135, 0.6213]], "relaxed_in": "r²SCAN", "starting_structure": "a guess, made by putting other elements into another crystal's structure, and relaxing or resizing it with learned potentials"}, "ground_state": {"method": "r²SCAN", "program": "dft", "energy_above_hull_meV_per_atom": 23, "magnetic_order": "none"}, "notes_on_the_results": {"notes": ["The remaining notes are on the crystal's structure and ground state.", "The crystal lies 23 meV per atom above another structure of this formula, one built by analogy with a form of Ca₃InP₃, in space group Pnma."]}, "run_times": {"this_property": ["r²SCAN single point with band energies, 6 runs (28 atoms, 16 k-points): from 13 s (bands at 28 k-points) to 40 s (bands at 320 k-points) on 16 vCPUs (AMD EPYC), summing to 3.1 min.", "BoltzTraP2, band interpolation and Boltzmann transport (28 atoms, 10 bands, 451 irreducible k-points): 10 s on 4 vCPUs (AMD EPYC).", "Together these used 51 vCPU-minutes."]}}